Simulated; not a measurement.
{"formula": "Mg2Rh12P7", "space_group": "P-6", "property": "Bader charges", "method": {"name": "r²SCAN, with Bader's analysis of the density", "program": "our DFT code", "known_error": "In our tests on over 100 crystals, our DFT code's and VASP's mean charges of an element differed by 0.01 e in the median, and by about 0.3 e at most, in perchlorates, where our DFT code's match a calculation with all the electrons."}, "notes": ["Sites are numbered by element in the order of the structure's list, and are given only where an element's atoms differ by 0.05 e or more.", "A Bader charge is not an oxidation state: in a salt it's usually smaller, and in an alloy it also counts how the atoms share the space.", "Our own script averages the atoms' charges, and gives any maximum of the density on a bond between two like atoms of a non-metal or metalloid to those atoms.", "Electrons between the atoms, as in an electride, count as an atom's unless the density has a maximum there."], "values": {"mean_charges_e": {"Mg": 1.67, "Rh": -0.2, "P": -0.13}, "charges_of_unlike_sites_e": {"Rh1": -0.33, "Rh2": -0.14, "Rh3": -0.34, "Rh4": 0.0, "P1": 0.02, "P2": -0.14, "P3": -0.16}, "mean_basin_volumes_Å3": {"Mg": 6.0, "Rh": 15.6, "P": 13.5}}, "structure": {"cell": {"a": 9.61, "c": 3.665}, "sites": [["Mg", "1a", 0, 0, 0], ["Mg", "1d", "1/3", "2/3", 0.5], ["Rh", "3j", 0.1244, 0.4114, 0], ["Rh", "3j", 0.3983, 0.2146, 0], ["Rh", "3k", 0.0473, 0.79, 0.5], ["Rh", "3k", 0.5224, 0.0743, 0.5], ["P", "1e", "2/3", "1/3", 0], ["P", "3j", 0.0707, 0.6215, 0], ["P", "3k", 0.2628, 0.0424, 0.5]], "relaxed_in": "r²SCAN", "starting_structure": "a guess, made by putting other elements into another crystal's structure, and relaxing or resizing it with learned potentials"}, "ground_state": {"method": "r²SCAN", "program": "our DFT code", "energy_above_hull_meV_per_atom": 32, "magnetic_order": "none"}, "run_times": {"this_property": ["Our DFT code, r²SCAN single point with Bader charges (21 atoms, 350 k-points): 36 s on 16 vCPUs (Intel Xeon)."]}}